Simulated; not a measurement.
{"formula": "Ca2MgGa3", "space_group": "Cm", "property": "orbital make-up of the electronic states", "method": {"name": "r²SCAN, with Löwdin's projections of the states", "program": "our DFT code", "known_error": "In our tests on 61 crystals, our DFT code and VASP agreed within 0.05 eV on a centre and 1 point on a share nine times in ten, but another choice of orbitals often changes a share by 10 to 60% of itself, and typically moves a centre by 0.1 eV, or by 0.3 for an early metal's d and 0.7 for a metal's p."}, "notes": ["Our DFT code projects the states on free atoms' orbitals, made orthogonal by Löwdin's method, and our own script averages over energy, so counts and shares are approximate.", "A shell's centre is the mean energy of the middle 80% of its filled states, over all its element's atoms, and its marks are the means around their 10% and 90% points. Its count includes its share of the bonds, so a formally empty shell has one too.", "Energies are from the Fermi level, and states are counted down to −17 eV. A shell may have gaps between its marks, so its centre is a mean and needn't be a level. Weight in a distant band can pull a mark far out, and the centre too.", "Densities of states are of both spins, and are converged to about 5%, except beside narrow peaks and in dips. Those at the Fermi level are averaged over about 0.1 eV, so beside a steep edge they take in its tail.", "The rest of the states lies in shells that aren't named, such as most elements' outer s, or in no orbital, as between the atoms. Most metals' empty p shells aren't projected on, so their neighbours' counts and shares take in part of that weight.", "The empty d shell of Ca is projected on for the shares, and not for the counts.", "The d shell of Ca is wide enough to take in part of the neighbours' states, so its weight at the Fermi level can be too high."], "structure": {"cell": {"a": 10.709, "b": 4.486, "c": 7.482, "beta": 131.14}, "sites": [["Ca", "2a", 0, 0, 0], ["Ca", "2a", 0.1078, 0, 0.6198], ["Mg", "2a", 0.3852, 0, 0.2174], ["Ga", "2a", 0.3949, 0, 0.6069], ["Ga", "2a", 0.7028, 0, 0], ["Ga", "2a", 0.7237, 0, 0.3994]], "relaxed_in": "r²SCAN", "starting_structure": "a guess, made by putting other elements into another crystal's structure, and relaxing or resizing it with learned potentials"}, "values": {"filled_shells": {"Ga 4s": {"electrons_per_atom": 1.3, "centre_eV": -6.34, "lower_mark_eV": -8.6, "upper_mark_eV": -2.7}, "Ga 4p": {"electrons_per_atom": 2.9, "centre_eV": -2.24, "lower_mark_eV": -6.1, "upper_mark_eV": -0.5}}, "states_at_the_fermi_level_per_eV_per_atom": 0.3, "mean_states_per_eV_per_atom_in_ranges_from_the_fermi_level": {"−1.5 to 0 eV": 0.48, "−0.3 to 0 eV": 0.38, "0 to 0.3 eV": 0.29, "0 to 1.5 eV": 0.43}, "shares_at_the_fermi_level_percent": {"Ga 4p": 57, "Ca 3d": 31, "Ga 4s": 4, "the rest": 8}, "states_at_the_fermi_level_per_eV_per_atom_of_its_element": {"Ca 3d": 0.28, "Ga 4s": 0.023, "Ga 4p": 0.34}}, "ground_state": {"method": "r²SCAN", "program": "our DFT code", "energy_above_hull_meV_per_atom": 28, "magnetic_order": "none"}, "notes_on_the_results": {"notes": ["Within 1.5 eV of the Fermi level the density of states, per eV and atom and averaged over about 0.1 eV, is highest (0.62) at −1.40 eV. It stays above half of that from −2.68 to −0.03 eV, which reaches beyond those 1.5 eV. Within 1.5 eV of the Fermi level it is lowest (0.28) at +0.15 eV."]}, "run_times": {"this_property": ["Our DFT code, r²SCAN single point with density of states, 2 runs (6 atoms, 9×9×9 k-mesh, 17×17×17 k-mesh for the density of states): 62 to 93 s each on 16 vCPUs (AMD EPYC).", "Of these, the runs added for the analysis of the shells (methods run: r²SCAN) used 17 vCPU-minutes.", "Of these, the runs added for the analysis of the Fermi level (methods run: r²SCAN) used 25 vCPU-minutes.", "A calculation may also rest on runs that weren't added for it."]}}